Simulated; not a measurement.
{"material": "I4₁/amd Mg₂NF(001) on I4/mmm Ca₄As₂O(001)", "family": "junctions of semiconductors and insulators", "design": {"substrate": "Ca4As2O", "film": "Mg2NF", "fit": 1}, "method": "One abrupt interface between two stoichiometric slabs in vacuum, at 0 K, with the film strained to the substrate. Indices are on the axes of each space group's standard setting. Each crystal was relaxed beforehand in r²SCAN+rVV10 in VASP. The learned potential PET-MAD ranked its faces and endings, and with D3 chose the arrangement, and but for magnetic metals and some other magnets set the film's thinning and inner displacements and each slab's far face, which DFT holds as they are. r²SCAN+rVV10 in our DFT code (PAW, 480 eV, dipole correction) relaxed up to 6 Å on each side of the interface, and the same atoms of each slab alone, for up to three pairs of endings. The values are those of the pair with the highest work of separation less the cost of its two cuts, which is the potential's less what the bare slabs gain in DFT. Band edges are those of the unstrained bulk crystals in HSE06, plus any spin–orbit shift from r²SCAN in VASP, lined up by the atoms' potentials in each slab's middle, and followed to the interface along any field there.", "check_against_measurements": {"summary": "The valence offsets were compared with published measurements on 103 pairs, whatever face was measured, and the conduction offsets on 40, many of them derived from measured gaps. They were 0.91 and 0.93 eV off (root mean square). Half of the valence offsets were within 0.38 eV, but 19 missed by over 1 eV, and the worst by 3.9 eV. Sorted afterwards, those with a face that is said to be made neutral by a partly filled plane, or with a warning of a field, did no better than predicting no change, and those with a gap of over 6 eV were about 1.2 eV off. The work and the dipole are unchecked. About a fifth of the library was added after this comparison: most of its magnets, ordered alloys and semimetals, every crystal of over 24 atoms, and those with Pr, Nd or a noble gas.", "properties": {"valence offset": {"bar": "missed, with a mean error in a change of 0.92 eV, against a bar of 0.35 and 1.76 for predicting no change", "least_change_taken_as_resolved": "0.95 eV"}, "conduction offset": {"bar": "missed, with a mean error in a change of 0.70 eV, against a bar of 0.35 and 1.42 for predicting no change", "least_change_taken_as_resolved": "0.95 eV"}}}, "known_limit": "Our DFT code often warns that a k-mesh, which is shifted off Γ, lacks the crystal's symmetry. For 107 bulk crystals with that warning, the HSE06 gaps were within 0.1 eV of VASP's. Its effect on the slabs is untested.", "warnings": ["Nothing tests how far the two crystals would react in time, or whether this interface could be grown. Other faces, endings or oxygen contents can give very different values."], "substrate": {"formula": "Ca4As2O", "space_group": "I4/mmm", "lattice_lengths_A": [4.53, 4.53, 15.358], "face": "(001)", "cells_in_the_ending": 1, "outer_planes_before_relaxing": "Ca, As at 0.5 Å, Ca₂O at 2.6 Å", "on_the_relaxed_bare_face": "each element's outermost atom lies at a depth of 0.0 Å for Ca, 0.4 Å for As and 2.5 Å for O", "hse06_gap_eV": 1.86, "r2scan_rvv10_gap_without_spin_orbit_coupling_eV": 1.55, "spin_orbit_coupling_included": true, "bare_ionisation_energy_eV": 3.9, "bare_electron_affinity_eV": 2.04}, "film": {"formula": "Mg2NF", "space_group": "I4_1/amd", "lattice_lengths_A": [4.156, 4.156, 9.986], "face": "(001)", "cells_in_the_ending": 1, "outer_planes_before_relaxing": "Mg, NF at 0.4 Å, Mg at 0.7 Å, Mg at 2.5 Å", "on_the_relaxed_bare_face": "each element's outermost atom lies at a depth of 0.0 Å for F, 0.0 Å for Mg and 0.5 Å for N", "note": "The lattice lengths are the unstrained crystal's, and the bare levels the strained film's.", "hse06_gap_eV": 3.67, "r2scan_rvv10_gap_without_spin_orbit_coupling_eV": 2.93, "spin_orbit_coupling_included": false, "bare_ionisation_energy_eV": 4.53, "bare_electron_affinity_eV": 0.85}, "fit": "5 cells of Mg₂NF(001) on 4 of Ca₄As₂O(001), with [2-10] along [010], in 82.1 Å² and 244 atoms; the film is strained by −2.5% and −2.5% in the plane and +2.3% along its normal", "values": {"valence_offset_eV": -1.13, "conduction_offset_eV": 0.69, "work_of_separation_J_per_m2": 0.79, "shortest_distance_across_A": 2.31, "interface_dipole_eV": -0.5, "alignment": "straddling (type I), with the lower conduction edge in Ca₄As₂O and the higher valence edge in Ca₄As₂O"}, "standard_errors": {}, "definitions": {"valence_offset_eV": "The film's valence edge less the substrate's.", "conduction_offset_eV": "The film's conduction edge less the substrate's.", "work_of_separation_J_per_m2": "The energy to part the interface into two relaxed slabs, with the film still strained.", "shortest_distance_across_A": "The shortest distance between an atom of the substrate and one of the film.", "interface_dipole_eV": "How far joining raises the film's levels against the substrate's, from where a common vacuum level puts them."}, "search": ["the learned potential PET-MAD, with D3's dispersion, relaxed 32 placings, and has a work of separation of 0.87 J/m² for this one", "Ca₄As₂O ends, before relaxing and in one cell of its face, in Ca, As at 0.5 Å, Ca₂O at 2.6 Å", "Mg₂NF ends, before relaxing and in one cell of its face, in Mg, NF at 0.4 Å, Mg at 0.7 Å, Mg at 2.5 Å"], "other_endings": [], "bonding": "shortest distance across 2.31 Å (F–Ca, the film's atom first); contacts within 1.17 times their covalent radii and 0.7 Å of both atoms' shortest: F–Ca 2.4 per nm² at 2.31–2.68 Å, N–Ca 2.4 per nm² at 2.49–2.54 Å, Mg–As 4.9 per nm² at 2.68–3.00 Å, Mg–Ca 4.9 per nm² at 3.06–3.28 Å", "structure": {"cell_A": [[9.061, 0.0, 0.0], [0.0, 9.061, 0.0], [0.0, 0.0, 56.0]], "symbols": "Ca As Ca Ca O As Ca Ca As Ca Ca O As Ca Ca As Ca Ca O As Ca Ca As Ca Ca O As Ca Ca As Ca Ca O As Ca Ca As Ca Ca O As Ca Ca As Ca Ca O As Ca Ca As Ca Ca O As Ca Ca As Ca Ca O As Ca Ca As Ca Ca O As Ca Ca As Ca Ca O As Ca Ca As Ca Ca O As Ca Mg N F Mg Mg N F Mg Mg N F Mg Mg N F Mg Mg N F Mg Mg N F Mg Mg N F Mg Mg N F Mg Mg N F Mg Mg N F Mg Mg N F Mg Mg N F Mg Mg N F Mg Mg N F Mg Mg N F Mg Mg N F Mg Mg N F Mg Mg N F Mg Mg N F Mg Mg N F Mg Mg N F Mg Mg N F Mg Mg N F Mg Mg N F Mg Mg N F Mg Mg N F Mg Mg N F Mg Mg N F Mg Mg N F Mg Mg N F Mg Mg N F Mg Mg N F Mg Mg N F Mg Mg N F Mg Mg N F Mg Mg N F Mg Mg N F Mg Mg N F Mg Mg N F Mg Mg N F Mg", "substrate_atoms": 84, "positions_from_the_learned_potential_A": [[0.0, 0.0, 7.23], [2.26, 2.26, 7.63], [2.26, 0.0, 9.75], [9.06, 2.27, 9.75], [9.06, 9.06, 9.7], [2.27, 2.27, 11.85], [0.0, 0.0, 12.38], [2.27, 2.27, 14.79], [0.0, 0.0, 15.32], [0.0, 2.27, 17.42], [2.27, 0.0, 17.42], [2.27, 2.27, 17.42], [4.53, 4.53, 19.53], [2.27, 2.27, 20.05], [0.0, 0.0, 22.47], [2.27, 2.27, 23.0], [2.28, 9.06, 25.08], [0.02, 2.32, 25.08], [9.05, 0.03, 25.12], [2.34, 2.13, 27.24], [4.69, 4.31, 27.8], [0.0, 4.53, 7.23], [2.26, 6.79, 7.63], [2.26, 4.53, 9.75], [9.06, 6.8, 9.75], [9.06, 4.53, 9.7], [2.27, 6.8, 11.85], [0.0, 4.53, 12.38], [2.27, 6.8, 14.79], [0.0, 4.53, 15.32], [0.0, 6.8, 17.42], [2.27, 4.53, 17.42], [2.27, 6.8, 17.42], [4.53, 9.06, 19.53], [2.27, 6.8, 20.05], [0.0, 4.53, 22.47], [2.27, 6.8, 23.0], [2.26, 4.49, 25.2], [0.03, 6.81, 25.03], [9.05, 4.56, 25.01], [2.22, 6.74, 27.19], [4.53, 8.85, 27.7], [4.53, 0.0, 7.23], [6.79, 2.26, 7.63], [6.79, 0.0, 9.75], [4.53, 2.27, 9.75], [4.53, 9.06, 9.7], [6.8, 2.27, 11.85], [4.53, 0.0, 12.38], [6.8, 2.27, 14.79], [4.53, 0.0, 15.32], [4.53, 2.27, 17.42], [6.8, 0.0, 17.42], [6.8, 2.27, 17.42], [9.06, 4.53, 19.53], [6.8, 2.27, 20.05], [4.53, 0.0, 22.47], [6.8, 2.27, 23.0], [6.78, 0.0, 25.04], [4.52, 2.24, 25.09], [4.54, 9.02, 25.11], [6.82, 2.32, 27.12], [8.89, 4.95, 27.83], [4.53, 4.53, 7.23], [6.79, 6.79, 7.63], [6.79, 4.53, 9.75], [4.53, 6.8, 9.75], [4.53, 4.53, 9.7], [6.8, 6.8, 11.85], [4.53, 4.53, 12.38], [6.8, 6.8, 14.79], [4.53, 4.53, 15.32], [4.53, 6.8, 17.42], [6.8, 4.53, 17.42], [6.8, 6.8, 17.42], [9.06, 9.06, 19.53], [6.8, 6.8, 20.05], [4.53, 4.53, 22.47], [6.8, 6.8, 23.0], [6.8, 4.54, 25.06], [4.49, 6.75, 25.1], [4.54, 4.5, 25.09], [6.78, 6.9, 27.24], [9.02, 0.21, 27.5], [3.42, 7.73, 48.72], [4.33, 5.92, 48.26], [1.61, 6.83, 48.77], [4.33, 1.39, 48.01], [4.33, 5.92, 46.16], [2.52, 5.01, 45.76], [3.42, 7.73, 45.65], [5.24, 8.64, 45.33], [2.52, 5.01, 43.6], [1.62, 6.83, 43.2], [4.33, 5.92, 43.19], [3.43, 7.73, 42.79], [1.62, 6.83, 41.04], [3.43, 7.73, 40.64], [2.52, 5.01, 40.64], [2.52, 0.48, 40.24], [3.43, 7.73, 38.49], [4.33, 5.92, 38.09], [1.61, 6.83, 38.08], [4.33, 1.39, 37.68], [4.33, 5.92, 35.93], [2.52, 5.01, 35.53], [3.43, 7.73, 35.53], [5.24, 8.64, 35.13], [2.54, 5.05, 33.34], [1.6, 6.84, 33.02], [4.31, 5.92, 32.57], [3.28, 7.83, 32.47], [1.64, 6.85, 29.97], [3.44, 7.89, 30.32], [4.42, 1.38, 29.89], [2.47, 0.63, 29.77], [5.24, 4.11, 48.72], [6.14, 2.29, 48.26], [3.42, 3.2, 48.77], [6.14, 6.83, 48.01], [6.14, 2.3, 46.16], [4.33, 1.39, 45.76], [5.24, 4.11, 45.65], [7.05, 5.01, 45.33], [4.33, 1.39, 43.6], [3.43, 3.2, 43.2], [6.14, 2.3, 43.19], [5.24, 4.11, 42.79], [3.43, 3.2, 41.04], [5.24, 4.11, 40.64], [4.33, 1.39, 40.64], [4.33, 5.92, 40.24], [5.24, 4.11, 38.49], [6.15, 2.3, 38.09], [3.43, 3.2, 38.08], [6.15, 6.83, 37.68], [6.15, 2.3, 35.93], [4.33, 1.39, 35.53], [5.24, 4.11, 35.53], [7.05, 5.01, 35.13], [4.35, 1.39, 33.44], [3.47, 3.21, 32.98], [6.16, 2.29, 33.05], [5.28, 4.05, 32.54], [3.47, 3.1, 30.75], [5.22, 4.1, 30.22], [6.13, 6.8, 30.75], [4.33, 6.01, 30.42], [8.86, 5.92, 48.72], [0.71, 4.11, 48.26], [7.05, 5.01, 48.77], [0.71, 8.64, 48.01], [0.71, 4.11, 46.16], [7.96, 3.2, 45.76], [8.86, 5.92, 45.65], [1.61, 6.83, 45.33], [7.96, 3.2, 43.6], [7.05, 5.01, 43.2], [0.71, 4.11, 43.19], [8.86, 5.92, 42.79], [7.05, 5.01, 41.04], [8.86, 5.92, 40.64], [7.96, 3.2, 40.64], [7.96, 7.73, 40.24], [8.86, 5.92, 38.49], [0.71, 4.11, 38.09], [7.05, 5.01, 38.08], [0.71, 8.64, 37.68], [0.71, 4.11, 35.93], [7.96, 3.2, 35.53], [8.86, 5.92, 35.53], [1.62, 6.83, 35.13], [7.97, 3.2, 33.38], [7.07, 5.01, 32.92], [0.72, 4.12, 32.7], [8.9, 6.03, 32.45], [7.05, 4.95, 30.74], [8.87, 5.82, 30.2], [0.62, 8.65, 29.63], [7.73, 7.6, 29.83], [1.61, 2.3, 48.72], [2.52, 0.48, 48.26], [8.86, 1.39, 48.77], [2.52, 5.01, 48.01], [2.52, 0.48, 46.16], [0.71, 8.64, 45.76], [1.61, 2.3, 45.65], [3.43, 3.2, 45.33], [0.71, 8.64, 43.6], [8.86, 1.39, 43.2], [2.52, 0.48, 43.19], [1.62, 2.3, 42.79], [8.86, 1.39, 41.04], [1.62, 2.3, 40.64], [0.71, 8.64, 40.64], [0.71, 4.11, 40.24], [1.61, 2.3, 38.49], [2.52, 0.48, 38.09], [8.86, 1.39, 38.08], [2.52, 5.02, 37.68], [2.52, 0.48, 35.93], [0.71, 8.64, 35.53], [1.62, 2.3, 35.53], [3.43, 3.2, 35.13], [0.68, 8.61, 33.44], [8.86, 1.37, 33.02], [2.52, 0.49, 33.24], [1.67, 2.2, 32.67], [8.89, 1.31, 30.87], [1.64, 2.2, 30.65], [2.55, 5.01, 30.42], [0.79, 4.02, 30.6], [7.05, 0.48, 48.72], [7.95, 7.73, 48.26], [5.24, 8.64, 48.77], [7.96, 3.2, 48.01], [7.96, 7.73, 46.16], [6.14, 6.83, 45.76], [7.05, 0.48, 45.65], [8.86, 1.39, 45.33], [6.15, 6.83, 43.6], [5.24, 8.64, 43.2], [7.96, 7.73, 43.19], [7.05, 0.49, 42.79], [5.24, 8.64, 41.04], [7.05, 0.48, 40.64], [6.15, 6.83, 40.64], [6.15, 2.3, 40.24], [7.05, 0.48, 38.49], [7.96, 7.73, 38.09], [5.24, 8.64, 38.08], [7.96, 3.2, 37.68], [7.96, 7.73, 35.93], [6.15, 6.83, 35.53], [7.05, 0.48, 35.53], [8.86, 1.39, 35.13], [6.12, 6.82, 33.32], [5.19, 8.65, 32.98], [7.93, 7.72, 33.01], [7.05, 0.47, 32.6], [5.22, 8.74, 30.87], [7.09, 0.42, 30.46], [7.99, 3.16, 30.49], [6.31, 2.22, 29.73]], "relaxed_positions_A": [[0.0, 0.0, 7.23], [2.26, 2.26, 7.63], [2.26, 0.0, 9.75], [9.06, 2.27, 9.75], [9.06, 9.06, 9.7], [2.27, 2.27, 11.85], [0.0, 0.0, 12.38], [2.27, 2.27, 14.79], [0.0, 0.0, 15.32], [0.0, 2.27, 17.42], [2.27, 0.0, 17.42], [2.27, 2.27, 17.42], [4.53, 4.53, 19.53], [2.27, 2.27, 20.05], [0.0, 0.0, 22.47], [2.27, 2.27, 23.0], [2.28, 9.06, 25.08], [0.02, 2.32, 25.07], [9.06, 0.03, 25.1], [2.33, 2.14, 27.22], [4.68, 4.31, 27.84], [0.0, 4.53, 7.23], [2.26, 6.79, 7.63], [2.26, 4.53, 9.75], [9.06, 6.8, 9.75], [9.06, 4.53, 9.7], [2.27, 6.8, 11.85], [0.0, 4.53, 12.38], [2.27, 6.8, 14.79], [0.0, 4.53, 15.32], [0.0, 6.8, 17.42], [2.27, 4.53, 17.42], [2.27, 6.8, 17.42], [4.53, 9.06, 19.53], [2.27, 6.8, 20.05], [0.0, 4.53, 22.47], [2.27, 6.8, 23.0], [2.27, 4.49, 25.19], [0.03, 6.81, 25.04], [9.06, 4.56, 25.0], [2.23, 6.74, 27.18], [4.54, 8.88, 27.71], [4.53, 0.0, 7.23], [6.79, 2.26, 7.63], [6.79, 0.0, 9.75], [4.53, 2.27, 9.75], [4.53, 9.06, 9.7], [6.8, 2.27, 11.85], [4.53, 0.0, 12.38], [6.8, 2.27, 14.79], [4.53, 0.0, 15.32], [4.53, 2.27, 17.42], [6.8, 0.0, 17.42], [6.8, 2.27, 17.42], [9.06, 4.53, 19.53], [6.8, 2.27, 20.05], [4.53, 0.0, 22.47], [6.8, 2.27, 23.0], [6.78, 0.0, 25.04], [4.53, 2.24, 25.09], [4.54, 9.02, 25.1], [6.83, 2.32, 27.14], [8.89, 4.93, 27.85], [4.53, 4.53, 7.23], [6.79, 6.79, 7.63], [6.79, 4.53, 9.75], [4.53, 6.8, 9.75], [4.53, 4.53, 9.7], [6.8, 6.8, 11.85], [4.53, 4.53, 12.38], [6.8, 6.8, 14.79], [4.53, 4.53, 15.32], [4.53, 6.8, 17.42], [6.8, 4.53, 17.42], [6.8, 6.8, 17.42], [9.06, 9.06, 19.53], [6.8, 6.8, 20.05], [4.53, 4.53, 22.47], [6.8, 6.8, 23.0], [6.8, 4.54, 25.06], [4.5, 6.76, 25.1], [4.54, 4.51, 25.05], [6.79, 6.9, 27.23], [9.03, 0.22, 27.5], [3.41, 7.73, 48.79], [4.32, 5.92, 48.34], [1.6, 6.82, 48.85], [4.32, 1.39, 48.09], [4.32, 5.92, 46.24], [2.51, 5.01, 45.84], [3.42, 7.73, 45.73], [5.23, 8.64, 45.41], [2.51, 5.01, 43.68], [1.61, 6.82, 43.27], [4.32, 5.92, 43.27], [3.42, 7.73, 42.87], [1.61, 6.82, 41.12], [3.42, 7.73, 40.72], [2.51, 5.01, 40.72], [2.51, 0.48, 40.32], [3.42, 7.73, 38.57], [4.32, 5.92, 38.17], [1.61, 6.82, 38.16], [4.32, 1.39, 37.76], [4.33, 5.92, 36.01], [2.51, 5.01, 35.61], [3.42, 7.73, 35.61], [5.23, 8.64, 35.21], [2.53, 5.04, 33.39], [1.59, 6.83, 33.11], [4.31, 5.92, 32.6], [3.26, 7.82, 32.51], [1.65, 6.85, 29.92], [3.42, 7.88, 30.36], [4.42, 1.37, 29.9], [2.46, 0.62, 29.8], [5.23, 4.1, 48.79], [6.13, 2.29, 48.34], [3.42, 3.2, 48.85], [6.13, 6.82, 48.09], [6.14, 2.29, 46.24], [4.32, 1.39, 45.84], [5.23, 4.1, 45.73], [7.04, 5.01, 45.41], [4.32, 1.39, 43.68], [3.42, 3.2, 43.27], [6.14, 2.29, 43.27], [5.23, 4.11, 42.87], [3.42, 3.2, 41.12], [5.23, 4.11, 40.72], [4.32, 1.39, 40.72], [4.32, 5.92, 40.32], [5.23, 4.11, 38.57], [6.14, 2.29, 38.17], [3.42, 3.2, 38.16], [6.14, 6.83, 37.76], [6.14, 2.29, 36.01], [4.32, 1.39, 35.61], [5.23, 4.11, 35.61], [7.04, 5.01, 35.21], [4.34, 1.39, 33.51], [3.46, 3.2, 33.04], [6.16, 2.28, 33.09], [5.28, 4.04, 32.59], [3.47, 3.09, 30.8], [5.22, 4.1, 30.26], [6.12, 6.8, 30.78], [4.32, 6.0, 30.49], [8.85, 5.92, 48.79], [0.7, 4.1, 48.34], [7.04, 5.01, 48.85], [0.7, 8.64, 48.09], [0.7, 4.11, 46.24], [7.95, 3.2, 45.84], [8.85, 5.92, 45.73], [1.6, 6.82, 45.41], [7.95, 3.2, 43.68], [7.04, 5.01, 43.27], [0.7, 4.11, 43.27], [8.86, 5.92, 42.87], [7.04, 5.01, 41.12], [8.86, 5.92, 40.72], [7.95, 3.2, 40.72], [7.95, 7.73, 40.32], [8.85, 5.92, 38.57], [0.7, 4.11, 38.17], [7.04, 5.01, 38.16], [0.7, 8.64, 37.76], [0.7, 4.11, 36.01], [7.95, 3.2, 35.61], [8.86, 5.92, 35.61], [1.61, 6.82, 35.21], [7.97, 3.2, 33.43], [7.07, 5.01, 32.98], [0.72, 4.12, 32.71], [8.9, 6.04, 32.48], [7.04, 4.95, 30.78], [8.87, 5.82, 30.23], [0.62, 8.65, 29.62], [7.72, 7.61, 29.85], [1.6, 2.29, 48.79], [2.51, 0.48, 48.34], [8.85, 1.39, 48.85], [2.51, 5.01, 48.09], [2.51, 0.48, 46.24], [0.7, 8.64, 45.84], [1.6, 2.29, 45.73], [3.42, 3.2, 45.41], [0.7, 8.64, 43.68], [8.86, 1.39, 43.27], [2.51, 0.48, 43.27], [1.61, 2.3, 42.87], [8.86, 1.39, 41.12], [1.61, 2.29, 40.72], [0.7, 8.64, 40.72], [0.7, 4.11, 40.32], [1.61, 2.29, 38.57], [2.51, 0.48, 38.17], [8.85, 1.39, 38.16], [2.51, 5.01, 37.76], [2.51, 0.48, 36.01], [0.7, 8.64, 35.61], [1.61, 2.29, 35.61], [3.42, 3.2, 35.21], [0.67, 8.61, 33.51], [8.85, 1.37, 33.08], [2.51, 0.48, 33.3], [1.67, 2.2, 32.72], [8.88, 1.31, 30.91], [1.64, 2.19, 30.69], [2.54, 5.01, 30.51], [0.79, 4.02, 30.63], [7.04, 0.48, 48.79], [7.95, 7.73, 48.34], [5.23, 8.64, 48.85], [7.95, 3.2, 48.09], [7.95, 7.73, 46.24], [6.14, 6.82, 45.84], [7.04, 0.48, 45.73], [8.85, 1.39, 45.41], [6.14, 6.82, 43.68], [5.23, 8.64, 43.27], [7.95, 7.73, 43.27], [7.04, 0.48, 42.87], [5.23, 8.64, 41.12], [7.04, 0.48, 40.72], [6.14, 6.82, 40.72], [6.14, 2.29, 40.32], [7.04, 0.48, 38.57], [7.95, 7.73, 38.17], [5.23, 8.64, 38.16], [7.95, 3.2, 37.76], [7.95, 7.73, 36.01], [6.14, 6.82, 35.61], [7.04, 0.48, 35.61], [8.86, 1.39, 35.21], [6.12, 6.82, 33.37], [5.18, 8.64, 33.03], [7.92, 7.73, 33.05], [7.04, 0.47, 32.64], [5.21, 8.73, 30.91], [7.08, 0.41, 30.5], [7.99, 3.15, 30.55], [6.31, 2.22, 29.76]], "largest_force_eV_per_A": 0.026}, "run_times": ["structure search with the learned potential PET-MAD and D3 (244 atoms): 219 s on 16 vCPUs (Intel Xeon).", "r²SCAN+rVV10 potentials and edges of a bulk crystal in our DFT code, 2 runs (7 to 8 atoms): 4 to 5 s each on 16 vCPUs (AMD EPYC).", "HSE06 band edges of a bulk crystal in our DFT code, 2 runs (7 to 8 atoms): 4 to 9 s each on 16 vCPUs (AMD EPYC).", "r²SCAN+rVV10 relaxation of a slab in our DFT code, 3 runs (84 to 244 atoms): 47 to 907 s each on 16 vCPUs (Intel Xeon).", "r²SCAN+rVV10 single point of a slab in our DFT code (244 atoms): 608 s on 60 vCPUs (Intel Xeon).", "r²SCAN+rVV10 single point of a slab in our DFT code, 2 runs (84 to 160 atoms): 165 to 210 s each on 16 vCPUs (Intel Xeon)."]}